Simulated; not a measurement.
{"material": "amorphous Si₈₁Ta₁₂Ti₇ oxide", "family": "silicate, aluminate and oxynitride glasses", "design": {"Al": 0, "Mg": 0, "Sr": 0, "La": 0, "Y": 0, "Sc": 0, "Ta": 12, "Ti": 7, "nitrogen": 0}, "nominal_atomic_percent": {"Si": 26.47, "Ta": 3.92, "Ti": 2.29, "O": 67.32}, "method": "One small cell of this glass, which a learned potential quenched from the melt. r²SCAN in the DFT code relaxed the atoms without spin, in a cell whose volume the potential had set, and HSE06 was run on the result. A gap lies between a cell's highest filled and lowest empty levels at Γ, so tail and defect states count. The formation energy is from the elements' crystals and O₂ and N₂ molecules, with no correction. The quench is many orders of magnitude faster than any real melt's, and the glass has no hydrogen or pores, so a deposited film may be denser or lighter. This composition may crystallise or unmix when it is really melted.", "check_against_measurements": "None of these values has been checked against measurements.", "atoms_in_the_cell": {"O": 53, "Si": 21, "Ta": 2, "Ti": 3}, "shows_crystalline_order": false, "formation_energy_ev_per_atom": -2.958, "r2scan_gap_ev": 3.807, "hse06_gap_ev": 5.133, "relaxation": {"converged": true, "steps": 9, "energy_change_ev": -0.112, "largest_force_left_ev_per_angstrom": 0.023}, "structure_from_the_learned_potential": {"cubic_cell_side_angstrom": 10.711, "positions_angstrom": {"O": [[9.316, 3.243, 0.76], [5.147, 9.469, 5.643], [9.67, 9.696, 6.129], [0.543, 2.287, 2.983], [7.534, 8.502, 5.013], [9.706, 5.062, 9.539], [3.128, 9.8, 10.269], [1.119, 4.718, 5.507], [5.528, 4.707, 0.282], [0.395, 1.063, 7.173], [3.306, 6.286, 4.257], [8.857, 0.925, 2.402], [5.312, 8.486, 8.022], [1.835, 3.281, 7.572], [5.488, 8.087, 3.418], [6.383, 6.569, 9.318], [9.473, 10.14, 9.62], [0.969, 5.778, 7.866], [3.088, 4.018, 10.358], [9.804, 4.632, 3.149], [10.217, 7.565, 9.205], [3.138, 1.459, 3.526], [4.525, 9.871, 1.743], [0.644, 8.952, 0.417], [5.452, 6.818, 5.65], [7.155, 9.475, 1.988], [2.612, 7.978, 2.291], [1.674, 0.036, 2.129], [7.932, 7.982, 7.488], [0.815, 0.351, 4.691], [1.232, 5.962, 10.45], [10.612, 2.618, 9.269], [7.33, 0.587, 8.392], [8.025, 3.157, 9.163], [3.227, 7.892, 6.446], [2.616, 5.431, 1.865], [7.451, 0.647, 0.248], [3.443, 10.255, 7.619], [5.756, 7.425, 0.993], [6.201, 1.094, 2.636], [9.242, 1.533, 5.506], [5.228, 2.808, 9.119], [9.613, 7.064, 5.603], [7.148, 9.03, 9.758], [7.085, 2.768, 6.457], [0.803, 6.572, 3.595], [1.116, 9.516, 8.606], [9.191, 4.258, 5.772], [3.79, 6.51, 10.348], [7.994, 2.963, 3.836], [2.098, 1.213, 9.125], [4.468, 2.22, 0.903], [3.367, 5.29, 6.702]], "Si": [[1.031, 2.066, 8.267], [4.608, 3.413, 10.502], [9.42, 3.521, 9.858], [10.382, 0.445, 5.869], [5.957, 8.225, 4.933], [10.683, 9.049, 9.66], [2.309, 6.559, 3.017], [7.884, 10.463, 9.676], [6.733, 7.993, 8.594], [8.731, 8.35, 6.103], [5.398, 6.299, 10.594], [5.709, 8.716, 1.964], [4.263, 9.055, 6.957], [8.347, 2.903, 5.431], [3.829, 6.532, 5.751], [0.173, 6.103, 9.243], [1.842, 4.756, 6.959], [1.54, 1.05, 3.397], [2.67, 5.476, 0.237], [2.465, 10.364, 8.913], [7.442, 0.361, 1.854]], "Ta": [[10.324, 5.522, 4.725], [9.463, 2.786, 2.568]], "Ti": [[2.27, 9.351, 1.148], [6.772, 2.326, 8.215], [4.44, 1.018, 2.248]]}}, "structure_relaxed_by_dft": {"cubic_cell_side_angstrom": 10.711, "positions_angstrom": {"O": [[9.326, 3.232, 0.773], [5.122, 9.467, 5.66], [9.638, 9.702, 6.141], [0.551, 2.245, 3.024], [7.511, 8.522, 5.005], [9.717, 5.072, 9.585], [3.054, 9.769, 10.289], [1.125, 4.751, 5.52], [5.54, 4.717, 0.29], [0.362, 1.047, 7.181], [3.298, 6.307, 4.256], [8.866, 0.937, 2.403], [5.286, 8.465, 8.031], [1.849, 3.239, 7.532], [5.458, 8.132, 3.424], [6.395, 6.582, 9.337], [9.446, 10.124, 9.568], [1.006, 5.727, 7.91], [3.106, 4.045, 10.342], [9.843, 4.618, 3.165], [10.215, 7.547, 9.157], [3.153, 1.415, 3.522], [4.568, 9.913, 1.726], [0.569, 8.94, 0.389], [5.438, 6.831, 5.65], [7.182, 9.481, 2.0], [2.614, 7.956, 2.239], [1.649, 0.018, 2.132], [7.909, 8.014, 7.492], [0.841, 0.314, 4.715], [1.254, 6.014, 10.479], [10.618, 2.63, 9.252], [7.322, 0.623, 8.398], [8.034, 3.179, 9.178], [3.215, 7.867, 6.468], [2.634, 5.417, 1.872], [7.479, 0.657, 0.257], [3.433, 10.249, 7.633], [5.778, 7.437, 1.014], [6.209, 1.095, 2.638], [9.273, 1.537, 5.446], [5.243, 2.837, 9.106], [9.583, 7.077, 5.609], [7.104, 9.061, 9.753], [7.111, 2.758, 6.455], [0.809, 6.565, 3.59], [1.099, 9.499, 8.582], [9.208, 4.242, 5.731], [3.814, 6.533, 10.374], [8.006, 2.973, 3.82], [2.081, 1.194, 9.126], [4.474, 2.22, 0.87], [3.384, 5.271, 6.698]], "Si": [[1.029, 2.048, 8.253], [4.62, 3.427, 10.49], [9.44, 3.522, 9.885], [10.378, 0.433, 5.861], [5.93, 8.238, 4.938], [10.651, 9.039, 9.612], [2.31, 6.559, 3.001], [7.865, 10.477, 9.671], [6.713, 8.0, 8.6], [8.701, 8.357, 6.096], [5.416, 6.315, 10.615], [5.728, 8.739, 1.968], [4.238, 9.039, 6.958], [8.354, 2.895, 5.413], [3.825, 6.525, 5.755], [0.2, 6.097, 9.263], [1.867, 4.736, 6.961], [1.562, 1.006, 3.416], [2.693, 5.497, 0.249], [2.445, 10.344, 8.914], [7.467, 0.363, 1.863]], "Ta": [[10.327, 5.537, 4.736], [9.498, 2.787, 2.597]], "Ti": [[2.17, 9.322, 1.139], [6.795, 2.358, 8.218], [4.464, 1.022, 2.224]]}}, "run_times": ["a learned potential's quench at 7 K/ps in LAMMPS, 4 melts to a run, 4 runs (401 atoms): 3,520 to 3,605 s each on 4 vCPUs (AMD EPYC).", "a learned potential's quench of 6 small cells in LAMMPS (80 atoms): 191 s on 4 vCPUs (AMD EPYC).", "r²SCAN relaxation, 6 runs (79 to 80 atoms): 71 to 114 s each on 16 vCPUs (Intel Xeon).", "r²SCAN single point, 6 runs (79 to 80 atoms): 8 to 13 s each on 16 vCPUs (Intel Xeon).", "HSE06 single point, 6 runs (79 to 80 atoms): 19 to 44 s each on 16 vCPUs (Intel Xeon)."]}